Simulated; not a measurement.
{"series": "The cleavage of bcc Mo, with S on Mo sites, 1 in 4 cells", "what_changes": "the plane", "about": "These values are gathered from the members' own records, and the series may have further members that aren't given here. A pair of members is compared in the methods that have both. The methods disagree on it if two put it in opposite orders, each by more than any stated margin, and it's otherwise too close to tell if one is within that margin. Signs are counted likewise. A percentage is null where the mean size is within the margin. Agreement between methods doesn't show that they're right.", "quantities": [{"quantity": "the change in the relaxed work of separation, in eV for each guest", "methods_and_checks": ["The work of separation is the energy to part the crystal at a cut, per unit area, and so is the sum of the two new faces' energies. The rigid one moves the two sides apart with no atom relaxed, and the traction is its slope with the opening. The relaxed work's change for each guest is the guest's energy on the new face less that in the crystal, which is the segregation energy in Rice and Wang's theory of embrittlement. A negative one weakens the crystal. The number of guests is fixed, as in a fast fracture, and every cell is neutral. r²SCAN relaxed a member in VASP 6.6.1 (a patched build), and any other functional is a single point on its structures, strained to its own lattice but for HSE06 and r²SCAN+rVV10. On the cases calculated so far, the main method missed its check against published measurements, most of them taken from abstracts or at second hand: against solutes' measured enthalpies of segregation to elements' surfaces, the sign was right in 63 of 69. The size was off by 85% (0.33 eV) at the median of 30, and typically 1.7 times the measured one, and the order was right in 87% of the pairs whose measurements differ by over 30%."], "members": [{"member": "(1 1 0)", "r2SCAN": -2.96, "PBEsol": -2.39, "RPBE": -2.76, "r2SCAN+rVV10": -2.91}, {"member": "(1 0 0)", "note": "From either of two starts, a single point for PBEsol's value kept under half the moments of the state that it repeats, so it may be another magnetic state's. From either of two starts, a single point for RPBE's value kept under half the moments of the state that it repeats, so it may be another magnetic state's. r²SCAN gave the host's atoms at the faces moments of up to 1.04 μB, though the crystal isn't a magnet. It tends to overstate metals' magnetism.", "r2SCAN": -3.08, "PBEsol": -2.75, "RPBE": -2.76, "r2SCAN+rVV10": -3.12}], "agreement": {"margin": 0.03, "all methods": {"on_each_member's_sign": {"agree": 2, "disagree": 0}, "on_each_pair's_order": {"agree": 0, "disagree": 0, "too_close_to_tell": 1}}, "PBEsol against r2SCAN": {"on_each_member's_sign": {"agree": 2, "disagree": 0}, "on_each_pair's_order": {"agree": 1, "disagree": 0}, "mean_difference": 0.45, "mean_absolute_difference_as_percent_of_the_mean_size": 14.9, "mean_absolute_difference_in_changes_between_members_as_percent_of_their_mean_size": 200.0}, "RPBE against r2SCAN": {"on_each_member's_sign": {"agree": 2, "disagree": 0}, "on_each_pair's_order": {"agree": 0, "disagree": 0, "too_close_to_tell": 1}, "mean_difference": 0.26, "mean_absolute_difference_as_percent_of_the_mean_size": 8.6, "mean_absolute_difference_in_changes_between_members_as_percent_of_their_mean_size": 100.0}, "r2SCAN+rVV10 against r2SCAN": {"on_each_member's_sign": {"agree": 2, "disagree": 0}, "on_each_pair's_order": {"agree": 1, "disagree": 0}, "mean_difference": 0.005, "mean_absolute_difference_as_percent_of_the_mean_size": 1.5, "mean_absolute_difference_in_changes_between_members_as_percent_of_their_mean_size": 75.0}}}, {"quantity": "the change in the peak of the rigid traction, in per cent", "methods_and_checks": ["The work of separation is the energy to part the crystal at a cut, per unit area, and so is the sum of the two new faces' energies. The rigid one moves the two sides apart with no atom relaxed, and the traction is its slope with the opening. The relaxed work's change for each guest is the guest's energy on the new face less that in the crystal, which is the segregation energy in Rice and Wang's theory of embrittlement. A negative one weakens the crystal. The number of guests is fixed, as in a fast fracture, and every cell is neutral. r²SCAN relaxed a member in VASP 6.6.1 (a patched build), and any other functional is a single point on its structures, strained to its own lattice but for HSE06 and r²SCAN+rVV10. On the cases calculated so far, the main method missed its check against published measurements, most of them taken from abstracts or at second hand: against solutes' measured enthalpies of segregation to elements' surfaces, the sign was right in 63 of 69. The size was off by 85% (0.33 eV) at the median of 30, and typically 1.7 times the measured one, and the order was right in 87% of the pairs whose measurements differ by over 30%."], "members": [{"member": "(1 1 0)", "r2SCAN": -22.8, "PBEsol": -19.4, "RPBE": -22.2, "r2SCAN+rVV10": -21.6}, {"member": "(1 0 0)", "note": "From either of two starts, a single point for PBEsol's value kept under half the moments of the state that it repeats, so it may be another magnetic state's. From either of two starts, a single point for RPBE's value kept under half the moments of the state that it repeats, so it may be another magnetic state's. r²SCAN gave the host's atoms at the faces moments of up to 1.04 μB, though the crystal isn't a magnet. It tends to overstate metals' magnetism.", "r2SCAN": -12.9, "PBEsol": -9.1, "RPBE": -11.3, "r2SCAN+rVV10": -12.2}], "agreement": {"margin": 1.0, "all methods": {"on_each_member's_sign": {"agree": 2, "disagree": 0}, "on_each_pair's_order": {"agree": 1, "disagree": 0}}, "PBEsol against r2SCAN": {"on_each_member's_sign": {"agree": 2, "disagree": 0}, "on_each_pair's_order": {"agree": 1, "disagree": 0}, "mean_difference": 3.6, "mean_absolute_difference_as_percent_of_the_mean_size": 20.2, "mean_absolute_difference_in_changes_between_members_as_percent_of_their_mean_size": 4.0}, "RPBE against r2SCAN": {"on_each_member's_sign": {"agree": 2, "disagree": 0}, "on_each_pair's_order": {"agree": 1, "disagree": 0}, "mean_difference": 1.1, "mean_absolute_difference_as_percent_of_the_mean_size": 6.2, "mean_absolute_difference_in_changes_between_members_as_percent_of_their_mean_size": 10.1}, "r2SCAN+rVV10 against r2SCAN": {"on_each_member's_sign": {"agree": 2, "disagree": 0}, "on_each_pair's_order": {"agree": 1, "disagree": 0}, "mean_difference": 0.95, "mean_absolute_difference_as_percent_of_the_mean_size": 5.3, "mean_absolute_difference_in_changes_between_members_as_percent_of_their_mean_size": 5.1}}}]}